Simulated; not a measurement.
{"formula": "Pd6GaGe", "space_group": "I-42m", "property": "plasma frequency and Fermi velocity", "method": {"name": "r²SCAN", "program": "The DFT code and BoltzTraP2 26.3.1", "known_error": "In our tests on 28 metals, its plasma frequencies missed the measured ones by 13% in the median and were mostly too high, most of all in the magnets Fe and FeSn, at 1.7 and 2.6 times the measured."}, "notes": ["BoltzTraP2 interpolated the bands from 163 irreducible k-points. The sums over the Fermi surface are at 300 K, without spin–orbit coupling. The plasma frequency is Drude's, unscreened. All electrons are taken to have one mean free path λ, which isn't calculated. Correlations that make electrons heavier are left out."], "values": {"plasma_frequency_eV": 3.89, "rms_fermi_velocity_1e5_m_per_s": 4.58, "resistivity_times_mean_free_path_1e-16_ohm_m2": 15.3, "lowest_plasma_frequency_eV": 3.01, "highest_plasma_frequency_eV": 4.26, "resistivity_times_mean_free_path_along_best_axis_1e-16_ohm_m2": 12.6, "resistivity_times_mean_free_path_along_worst_axis_1e-16_ohm_m2": 26.5}, "structure": {"cell": {"a": 5.408, "c": 8.097}, "sites": [["Pd", "4c", 0, 0.5, 0], ["Pd", "8i", 0.192, 0.192, 0.254], ["Ga", "2a", 0, 0, 0], ["Ge", "2b", 0, 0, 0.5]], "relaxed_in": "r²SCAN", "starting_structure": "a guess, made by putting other elements into another crystal's structure, and relaxing or resizing it with learned potentials"}, "ground_state": {"method": "r²SCAN", "program": "dft", "energy_above_hull_meV_per_atom": 15, "magnetic_order": "none"}, "notes_on_the_results": {"notes": ["The plasma frequency is 4.26 eV in the ab plane and 3.01 along c, with a root mean square of 3.89. On their own k-mesh, these sums have 0.41 states per eV and atom at the Fermi level.", "The resistivity times λ is 12.6 × 10⁻¹⁶ Ω m² in the ab plane and 26.5 along c, with a harmonic mean of 15.3."]}, "run_times": {"this_property": ["r²SCAN single point with band energies, 2 runs (8 atoms, 400 k-points): 18 s (bands at 66 k-points) and 28 s (bands at 163 k-points) on 4 vCPUs (AMD EPYC).", "r²SCAN single point with band energies (8 atoms, 400 k-points, bands at 320 k-points): 18 s on 16 vCPUs (AMD EPYC).", "BoltzTraP2, band interpolation and Boltzmann transport, 2 runs (8 atoms, 5 bands): 4 s (163 irreducible k-points) and 5 s (66 irreducible k-points) on 4 vCPUs (AMD EPYC).", "Together these used 8.5 vCPU-minutes."]}}